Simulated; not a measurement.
{"subject": "Segregation of W to the Σ7 (21-30)[0001] symmetric tilt boundary of Ru (hcp)", "series": ["Guests at the Σ7 (21-30)[0001] symmetric tilt boundary of Ru (hcp), in which the guest changes", "W at the grain boundaries of Ru (hcp), in which the boundary changes", "W at the Σ7 (21-30)[0001] symmetric tilt boundary of hcp metals, in which the host changes"], "method": "Plane-wave PAW r²SCAN, at a cutoff of 450 eV, with no spin–orbit coupling, zero-point energy or entropy. The periodic cell has 108 sites and one guest for every 0.61 nm² of the boundary, 8.3 Å from its images. Its size is fixed, and its second boundary, whose atoms are held, is 12.2 Å away. The learned potential PET-MAD proposed forms at the boundary from 31 starts. r²SCAN relaxed 7 of those forms, mostly the likeliest to be lowest. The perfect crystal, in a cell of 96 sites, was searched likewise. The starts had the guest both on sites and in holes, and an atom that it replaces goes to the perfect crystal. A guest beside a vacancy wasn't tried, and a large one may lie lower there. Relaxations ran to 0.015 eV/Å, looser than the program's default, on 6 k-points with a Gaussian smearing of 0.25 eV. Each energy is a single point on 39 k-points, at a smearing of 0.15 eV, with a search for lower electronic states, extrapolated to no smearing. In those the program solves a few k-points and interpolates to the rest, which isn't its default, and the search's trials take a coarser mesh. The other cells' meshes are about as dense. The other methods are such single points on r²SCAN's lowest structures, scaled to their own volume of Ru: PBEsol (360 eV, lengths × 0.9954) and RPBE (360 eV, lengths × 1.0116). Neighbours are an element's atoms up to 1.25 times as far as its nearest. A segregation energy is a form's energy less that of the guest's lowest form in the perfect crystal, so a negative one means that the boundary binds it. Whether the guest would dissolve or precipitate isn't tested.", "known_errors": "In our tests on 14 cases in metals, twice the area moved the lowest segregation energy by 0.04 eV on average (6% of the mean size, and at most 0.20 eV), and the change in the work of separation by 0.05 eV on average (5% of the mean size, and at most 0.39 eV). Harder searches on other potentials found a form over 0.05 eV lower, in the bulk or at the boundary, in none of 40 random cases, and on the faces in 1 of 40.", "lab_check": "This sort missed its lab check, of segregation energies in metals. Differences between guests' enthalpies in one metal were off by 0.43 eV, or 139% of their measured size. The median of three of our higher-energy boundaries stood for a polycrystal. Ours is the lowest site's energy at 0 K, while a measurement is made hot, and averages over many sites.", "clean_boundary": {"method": "r²SCAN", "crystal": "hcp", "sigma": 7, "disorientation_deg": 21.79, "energy_J_m2": 1.841, "excess_volume_A": 0.29, "work_of_separation_J_m2": 5.22, "roomiest_hole_radius_A": 2.02, "roomiest_hole_radius_in_the_bulk_A": 1.89, "repeat_in_coincidence_cells": 1, "found_by": "A search of 1,330 trials on interatomic potentials, ranked by the learned PET-MAD, varied the grains' slide, the boundary's number of atoms and its repeat, at the crystal's composition. r²SCAN relaxed the lowest candidates, and this is the lowest of those that ended soundly, or the simplest that ties with it."}, "in_the_perfect_crystal": [{"form": "in place of Ru", "r²SCAN": {"site_without_the_guest": {"neighbours": "12 Ru at a mean 2.67 Å", "Voronoi_volume_A3": 13.5}, "guest_to_neighbours_A": {"Ru": [2.65, 2.65, 2.65, 2.65, 2.65, 2.65, 2.72, 2.72, 2.72, 2.72, 2.72, 2.72]}, "guest_Voronoi_volume_A3": 13.7, "largest_move_of_the_host_A": 0.02, "guest_Bader_charge_e": 0.91, "guest_Hirshfeld_moment_muB": 0.0}, "PBEsol": {"guest_Hirshfeld_moment_muB": 0.0}, "RPBE": {"guest_Hirshfeld_moment_muB": 0.0}}], "at_the_boundary": [{"form": "in place of Ru, 0.8 Å from the plane", "such_places_per_nm2": 3.28, "r²SCAN": {"site_without_the_guest": {"neighbours": "12 Ru at a mean 2.73 Å", "Voronoi_volume_A3": 14.3}, "guest_to_neighbours_A": {"Ru": [2.6, 2.6, 2.66, 2.67, 2.69, 2.71, 2.73, 2.73, 2.84, 2.84, 2.89, 2.93]}, "guest_Voronoi_volume_A3": 14.5, "largest_move_of_the_host_A": 0.06, "guest_Bader_charge_e": 0.86, "guest_Hirshfeld_moment_muB": 0.0, "segregation_energy_eV": -0.34}, "PBEsol": {"guest_Hirshfeld_moment_muB": 0.0}, "RPBE": {"guest_Hirshfeld_moment_muB": 0.0}}, {"form": "in place of Ru, 1.0 Å from the plane (the roomiest site)", "such_places_per_nm2": 3.28, "r²SCAN": {"site_without_the_guest": {"neighbours": "13 Ru at a mean 2.87 Å", "Voronoi_volume_A3": 16.5}, "guest_to_neighbours_A": {"Ru": [2.64, 2.69, 2.74, 2.74, 2.79, 2.84, 2.84, 2.98, 2.98, 3.01, 3.03, 3.03, 3.14]}, "guest_Voronoi_volume_A3": 16.6, "largest_move_of_the_host_A": 0.02, "guest_Bader_charge_e": 0.84, "guest_Hirshfeld_moment_muB": 0.0, "segregation_energy_eV": -0.29}}, {"form": "in place of Ru, 2.3 Å from the plane", "such_places_per_nm2": 3.28, "r²SCAN": {"site_without_the_guest": {"neighbours": "11 Ru at a mean 2.68 Å", "Voronoi_volume_A3": 14.2}, "guest_to_neighbours_A": {"Ru": [2.6, 2.64, 2.64, 2.66, 2.68, 2.68, 2.69, 2.69, 2.73, 2.8, 2.88]}, "guest_Voronoi_volume_A3": 14.4, "largest_move_of_the_host_A": 0.06, "guest_Bader_charge_e": 0.9, "guest_Hirshfeld_moment_muB": 0.0, "segregation_energy_eV": -0.25}}, {"form": "in place of Ru, 2.7 Å from the plane", "such_places_per_nm2": 3.28, "r²SCAN": {"site_without_the_guest": {"neighbours": "11 Ru at a mean 2.69 Å", "Voronoi_volume_A3": 14.5}, "guest_to_neighbours_A": {"Ru": [2.66, 2.67, 2.67, 2.69, 2.7, 2.7, 2.72, 2.72, 2.73, 2.77, 2.85]}, "guest_Voronoi_volume_A3": 14.9, "largest_move_of_the_host_A": 0.05, "guest_Bader_charge_e": 0.91, "guest_Hirshfeld_moment_muB": 0.0, "segregation_energy_eV": -0.23}}, {"form": "in place of Ru, 1.1 Å from the plane", "such_places_per_nm2": 3.28, "r²SCAN": {"site_without_the_guest": {"neighbours": "9 Ru at a mean 2.69 Å", "Voronoi_volume_A3": 15.2}, "guest_to_neighbours_A": {"Ru": [2.45, 2.59, 2.6, 2.72, 2.73, 2.73, 2.75, 2.82, 2.93, 3.05, 3.05]}, "guest_Voronoi_volume_A3": 15.3, "largest_move_of_the_host_A": 0.08, "guest_Bader_charge_e": 0.84, "guest_Hirshfeld_moment_muB": 0.0, "segregation_energy_eV": -0.18}}, {"form": "in place of Ru, 1.8 Å from the plane (the tightest site)", "such_places_per_nm2": 3.28, "r²SCAN": {"site_without_the_guest": {"neighbours": "11 Ru at a mean 2.64 Å", "Voronoi_volume_A3": 13.3}, "guest_to_neighbours_A": {"Ru": [2.4, 2.56, 2.58, 2.6, 2.6, 2.64, 2.72, 2.72, 2.76, 2.76, 2.9]}, "guest_Voronoi_volume_A3": 13.6, "largest_move_of_the_host_A": 0.05, "guest_Bader_charge_e": 0.91, "guest_Hirshfeld_moment_muB": 0.0, "segregation_energy_eV": -0.15}}], "lowest_form": {"segregation_energy_eV": {"r²SCAN": -0.34, "PBEsol": -0.36, "RPBE": -0.3}, "agreement": "The methods agree on the sign. In r²SCAN, PBEsol and RPBE the boundary binds the guest. They span 0.06 eV, or 17% of the largest."}, "cohesion": {"method": "The cell is parted at the weakest cut that was found for the clean boundary (others may be as weak) by 13 Å of vacuum, with a dipole correction, and relaxed. The change in the work of separation is the guest's energy on the faces less that in its lowest form at the boundary (Rice and Wang's measure), so a positive one strengthens it and a negative one embrittles it. This is ideal brittle parting, with no plasticity, and it matters only as far as the guest gathers there. r²SCAN relaxed 6 of the potential's forms on the faces. Some places that would also draw an added Ru atom out of the perfect crystal aren't counted for an added guest.", "lab_check": "This sort passed its lab check, of the sign of a guest's effect on cohesion in metals. Most of those measurements are loose, and the size of the change is unchecked.", "doubts": ["Some of these results are doubtful; see the notes after them."], "with_the_guest_in_its_lowest_form_on_or_just_under_either_face": {"form": "in place of Ru, 1.1 Å beneath the outermost plane of a face, though open to the vacuum", "r²SCAN": {"site_without_the_guest": {"neighbours": "10 Ru at a mean 2.64 Å"}, "guest_to_neighbours_A": {"Ru": [2.61, 2.61, 2.62, 2.62, 2.64, 2.65, 2.65, 2.67, 2.69, 2.71]}, "largest_move_of_the_host_A": 0.05, "guest_Bader_charge_e": 0.88, "guest_Hirshfeld_moment_muB": 0.08, "change_in_work_function_eV": 0.0, "segregation_energy_eV": -0.3}, "PBEsol": {"guest_Hirshfeld_moment_muB": 0.0}, "RPBE": {"guest_Hirshfeld_moment_muB": 0.04}, "change_in_work_of_separation_eV_per_guest": {"r²SCAN": 0.04, "PBEsol": -0.09, "RPBE": -0.04}, "at_this_coverage": {"r²SCAN": {"J_m2": 0.01, "percent_of_the_clean_work": 0.2}}, "agreement": "In PBEsol it lowers the work of separation of the boundary. In r²SCAN and RPBE the value is within 0.05 eV of zero. They span 0.13 eV, or 144% of the largest."}, "with_the_guest_left_where_that_cut_finds_it": {"form": "in place of Ru, 0.6 Å beneath the outermost plane of a face, though open to the vacuum", "r²SCAN": {"site_without_the_guest": {"neighbours": "7 Ru at a mean 2.66 Å"}, "guest_to_neighbours_A": {"Ru": [2.55, 2.55, 2.58, 2.58, 2.67, 2.67, 2.74]}, "largest_move_of_the_host_A": 0.06, "guest_Bader_charge_e": 0.67, "guest_Hirshfeld_moment_muB": 0.03, "change_in_work_function_eV": -0.02, "segregation_energy_eV": 0.16}, "PBEsol": {"guest_Hirshfeld_moment_muB": 0.0}, "RPBE": {"guest_Hirshfeld_moment_muB": 0.0}, "change_in_work_of_separation_eV_per_guest": {"r²SCAN": 0.5, "PBEsol": 0.37, "RPBE": 0.46}, "at_this_coverage": {"r²SCAN": {"J_m2": 0.13, "percent_of_the_clean_work": 2.5}}, "agreement": "The methods agree on the sign. In r²SCAN, PBEsol and RPBE it raises the work of this parting, which isn't the easiest. They span 0.13 eV, or 26% of the largest."}, "notes_on_the_results": {"doubts": ["In r²SCAN, PBEsol and RPBE, on the faces, the cell without the guest is magnetic, which may be an artefact."]}}, "structure": {"about": "The lowest form at the boundary, relaxed in r²SCAN, in Å, from the guest outwards. The boundary is normal to z.", "cell": [[4.262, 7.154, 0.0], [-4.262, 7.154, 0.0], [0.0, 0.0, 24.483]], "atoms": "W 0.00 0.00 0.00; Ru -2.16 -1.43 -0.26; Ru 2.16 -1.43 -0.26; Ru -2.14 0.73 1.41; Ru 2.14 0.73 1.41; Ru 0.00 2.32 1.36; Ru 0.00 -1.94 -1.89; Ru -2.13 1.12 -1.29; Ru 2.14 1.12 -1.29; Ru 0.00 -2.24 1.74; Ru 0.00 0.63 -2.77; Ru 0.00 0.20 2.88; Ru 0.00 2.69 -1.16; Ru -2.13 -0.90 -3.04; Ru 2.13 -0.90 -3.04; Ru -2.14 3.35 0.20; Ru 2.14 3.35 0.20; Ru 2.13 -1.28 3.14; Ru -2.13 -1.28 3.14; Ru 0.00 -4.47 -1.17; Ru -2.13 -3.45 -2.34; Ru 2.14 -3.45 -2.33; Ru -2.12 3.34 2.58; Ru 2.12 3.34 2.58; Ru 0.00 -1.43 -4.52; Ru 2.13 1.23 4.11; Ru -2.13 1.23 4.11; Ru 2.13 1.65 -4.00; Ru -2.13 1.65 -4.00; Ru 0.00 2.78 3.94; Ru 0.00 3.18 -3.77; Ru 0.00 -1.84 4.63; Ru 0.00 -4.84 1.38; Ru 0.00 4.90 1.80; Ru 0.00 -3.98 -3.77; Ru 0.00 5.22 -1.90; Ru 0.00 1.12 -5.46; Ru 0.00 0.72 5.59; Ru 0.00 -4.38 3.94; Ru -2.13 -0.42 -5.70; Ru 2.13 -0.42 -5.70; Ru 2.13 -2.95 -4.92; Ru -2.13 -2.95 -4.92; Ru -2.13 -0.82 5.84; Ru 2.13 -0.82 5.84; Ru -2.13 -3.35 5.09; Ru 2.13 -3.35 5.09; Ru 0.00 5.33 4.64; Ru 0.00 -6.53 -2.77; Ru 0.00 -7.10 -0.01; Ru 0.00 -0.94 -7.16; Ru 0.00 -3.46 -6.41; Ru 0.00 5.73 -4.52; Ru -2.13 2.15 -6.67; Ru 2.13 2.15 -6.67; Ru 0.00 3.29 6.55; Ru -2.13 1.76 6.80; Ru 2.13 1.76 6.80; Ru 0.00 3.69 -6.41; Ru 0.00 -1.33 7.32; Ru 0.00 -6.95 2.89; Ru 0.00 -3.86 6.55; Ru 0.00 -6.04 -5.45; Ru -2.13 -2.45 -7.61; Ru 2.13 -2.45 -7.61; Ru 0.00 1.64 -8.14; Ru 0.00 1.22 8.25; Ru -2.13 -2.85 7.73; Ru 2.13 -2.85 7.73; Ru 0.00 -6.43 5.58; Ru 2.13 0.09 -8.31; Ru -2.13 0.09 -8.31; Ru -2.13 -0.31 8.47; Ru 2.13 -0.31 8.47; Ru 0.00 5.82 7.32; Ru 0.00 6.22 -7.15; Ru 0.00 -3.00 -9.10; Ru 0.00 -0.46 -9.66; Ru 0.00 -3.38 9.21; Ru 0.00 -5.52 -8.14; Ru 0.00 -0.82 9.91; Ru 0.00 3.77 9.21; Ru -2.13 2.24 9.48; Ru 2.13 2.24 9.48; Ru -2.13 2.67 -9.37; Ru 2.13 2.67 -9.37; Ru 0.00 4.16 -9.10; Ru 0.00 -5.93 8.25; Ru 2.13 -2.34 10.36; Ru -2.13 -2.34 10.36; Ru 2.13 -2.01 -10.45; Ru -2.13 -2.01 -10.45; Ru 0.00 2.17 -10.84; Ru -2.13 0.57 -10.88; Ru 2.13 0.57 -10.88; Ru 0.00 1.76 10.97; Ru -2.13 0.18 11.08; Ru 2.13 0.19 11.08; Ru 0.00 6.70 -9.66; Ru 0.00 6.33 9.91; Ru 0.00 -4.99 -10.84; Ru 0.00 -0.49 -12.05; Ru 0.00 -5.39 10.97; Ru 0.00 -2.85 11.99; Ru 0.00 4.30 11.99; Ru -2.13 2.84 12.24; Ru 2.13 2.85 12.24; Ru 0.00 6.67 -12.05"}, "run_times": ["relaxations with the learned potential PET-MAD, which propose the guest's sites, 3 runs (96 to 108 atoms): 101 to 153 s each on 16 vCPUs (AMD EPYC, Intel Xeon).", "r²SCAN relaxation, 13 runs (96 to 108 atoms): 79 to 957 s each on 8 vCPUs (AMD EPYC).", "r²SCAN single point, with a search for lower electronic states, in the DFT code, 2 runs (96 atoms): 659 to 1,016 s each on 8 vCPUs (AMD EPYC).", "PBEsol stresses of the perfect crystal, for its lattice, in the DFT code (2 atoms): 13 s on 16 vCPUs (AMD EPYC).", "PBEsol single point, with a search for lower electronic states, in the DFT code, 4 runs (96 to 108 atoms): 295 to 553 s each on 8 vCPUs (AMD EPYC).", "RPBE stresses of the perfect crystal, for its lattice, in the DFT code (2 atoms): 13 s on 16 vCPUs (AMD EPYC).", "RPBE single point, with a search for lower electronic states, in the DFT code, 4 runs (96 to 108 atoms): 255 to 713 s each on 8 vCPUs (AMD EPYC).", "r²SCAN single point, with a search for lower electronic states, in the DFT code, 10 runs (108 atoms): 35 to 113 s each on one H200.", "r²SCAN single point, with a search for lower electronic states, in the DFT code (108 atoms): 41 s on one H100.", "r²SCAN relaxation, in which at least one calculation stopped for want of memory: 272 s on 8 vCPUs (AMD EPYC).", "r²SCAN relaxation (108 atoms): 410 s on 16 vCPUs (AMD EPYC).", "r²SCAN relaxation, 6 runs (108 atoms): 23 to 34 s each on one H200.", "r²SCAN relaxation (108 atoms): 31 s on one H100.", "PBEsol single point, with a search for lower electronic states, in the DFT code, 3 runs (108 atoms): 39 to 59 s each on one H200.", "RPBE single point, with a search for lower electronic states, in the DFT code, 3 runs (108 atoms): 50 to 53 s each on one H200."]}